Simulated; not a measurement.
{"formula": "GdYS3", "space_group": "Pnma", "property": "altermagnetism and spin splitting", "method": {"name": "r²SCAN", "program": "dft", "known_error": "Its classing of a given order agreed with a second analysis for all 137 antiferromagnets in our tests, so it is as sure as the calculated order and structure."}, "notes": ["In the calculated order, spins are opposed in half of the Gd–Gd pairs at 3.93 Å and in all at 5.55 Å. The real crystal's pattern can be another.", "The remaining notes are on the crystal's structure and ground state.", "The gap in r²SCAN is typically 20 to 30% too narrow, by our tests.", "r²SCAN can choose the wrong magnetic order, or give one to a crystal that really has none."], "caution": "Some of these results are doubtful; see the notes after them.", "values": {"is_altermagnet": false, "largest_spin_moment_within_a_sphere_μB": 6.97, "best_other_order_less_best_altermagnet_meV_per_magnetic_atom": -0.1}, "structure": {"cell": {"a": 7.345, "b": 3.92, "c": 15.244}, "sites": [["Gd", "4c", 0.1419, 0.25, 0.2038], ["Y", "4c", 0.2671, 0.25, 0.9572], ["S", "4c", 0.0113, 0.25, 0.3932], ["S", "4c", 0.1505, 0.25, 0.7822], ["S", "4c", 0.3756, 0.25, 0.5663]], "relaxed_in": "r²SCAN", "starting_structure": "a guess, made by putting other elements into another crystal's structure, and relaxing or resizing it with learned potentials"}, "ground_state": {"method": "r²SCAN", "program": "dft", "energy_above_hull_meV_per_atom": 5, "magnetic_order": "antiferromagnetic"}, "notes_on_the_results": {"notes": ["It isn't an altermagnet, since an inversion takes one spin's atoms to the other's, which makes the two spins' bands the same at every k-point. Of the orders that were searched, the best altermagnet lies within 0.5 meV per Gd of it, which is too close to rank. That compares the best order of each sort on the structure and k-points of the search's rougher runs, and so leaves out what each gains by relaxing. The two oppose about the same shares of the near pairs of spins, so a list of orders by those shares may show them as one.", "The remaining notes are on the crystal's structure and ground state.", "Only estimates put some other structures of this formula higher, so one may still be lower. They rest partly on a stored DFT result in the DFT code's r²SCAN+rVV10, shifted by a fit to the scale of the DFT code's r²SCAN, and partly on a structure that a learned potential relaxed, and DFT didn't."]}}